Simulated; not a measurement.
{"series": "The size of Sr on a site of Ga in crystals with a gap, at the charge -1", "what_changes": "the host", "about": "These values are gathered from the members' own records, and the series may have further members that aren't given here. A pair of members is compared in the methods that have both. The methods disagree on it if two put it in opposite orders, each by more than any stated margin, and it's otherwise too close to tell if one is within that margin. Signs are counted likewise. A percentage is null where the mean size is within the margin. Agreement between methods doesn't show that they're right.", "quantities": [{"quantity": "the relaxation volume with the Fermi level tied to the valence band's edge, in Å³", "methods_and_checks": ["Plane-wave PAW DFT, from supercells' stresses, with each method on its own lattice. Against measurements, and as a share of their mean size, HSE06 missed the volumes of 12 dopants in Si, Ge, GaAs and diamond by 20% on average, the pressure shifts of 16 levels in Si, Ge, GaAs and InP by 19%, and the traceless dipoles of 6 defects in Si and diamond by 26%, with every clear sign right. Most of those levels' shifts are largely the band's own. No other host was checked, and so no oxide or nitride."], "members": [{"member": "wurtzite GaN", "HSE06": 15.7, "DD-r²SCAN": 15.6, "r²SCAN": 15.6}, {"member": "β-Ga2O3", "HSE06": 18.1, "DD-r²SCAN": 17.7, "r²SCAN": 18.1}], "agreement": {"margin": 0.7, "all methods": {"on_each_member's_sign": {"agree": 2, "disagree": 0}, "on_each_pair's_order": {"agree": 1, "disagree": 0}}, "DD-r²SCAN against HSE06": {"on_each_member's_sign": {"agree": 2, "disagree": 0}, "on_each_pair's_order": {"agree": 1, "disagree": 0}, "mean_difference": -0.25, "mean_absolute_difference_as_percent_of_the_mean_size": 1.5, "mean_absolute_difference_in_changes_between_members_as_percent_of_their_mean_size": 12.5}, "r²SCAN against HSE06": {"on_each_member's_sign": {"agree": 2, "disagree": 0}, "on_each_pair's_order": {"agree": 1, "disagree": 0}, "mean_difference": -0.05, "mean_absolute_difference_as_percent_of_the_mean_size": 0.3, "mean_absolute_difference_in_changes_between_members_as_percent_of_their_mean_size": 4.2}}}]}